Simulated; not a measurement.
{"formula": "MgPd3In2", "space_group": "P-3m1", "property": "plasma frequency and Fermi velocity", "method": {"name": "r²SCAN", "program": "The DFT code and BoltzTraP2 26.3.1", "known_error": "In our tests on 28 metals, its plasma frequencies missed the measured ones by 13% in the median and were mostly too high, most of all in the magnets Fe and FeSn, at 1.7 and 2.6 times the measured."}, "notes": ["BoltzTraP2 interpolated the bands from 231 irreducible k-points. The sums over the Fermi surface are at 300 K, without spin–orbit coupling. The plasma frequency is Drude's, unscreened. All electrons are taken to have one mean free path λ, which isn't calculated. Correlations that make electrons heavier are left out."], "caution": "The crystal's structure or ground state is in some doubt; see the notes after the results.", "structure": {"cell": {"a": 4.573, "c": 5.596}, "sites": [["Mg", "1a", 0, 0, 0], ["Pd", "1b", 0, 0, 0.5], ["Pd", "2d", "1/3", "2/3", 0.1709], ["In", "2d", "1/3", "2/3", 0.6762]], "relaxed_in": "r²SCAN", "starting_structure": "a guess, made by putting other elements into another crystal's structure, and relaxing or resizing it with learned potentials"}, "values": {"plasma_frequency_eV": 7.45, "rms_fermi_velocity_1e5_m_per_s": 10.5, "resistivity_times_mean_free_path_1e-16_ohm_m2": 9.44, "lowest_plasma_frequency_eV": 7.4, "highest_plasma_frequency_eV": 7.55, "resistivity_times_mean_free_path_along_best_axis_1e-16_ohm_m2": 9.39, "resistivity_times_mean_free_path_along_worst_axis_1e-16_ohm_m2": 9.52}, "ground_state": {"method": "r²SCAN", "program": "dft", "energy_above_hull_meV_per_atom": 0, "magnetic_order": "none"}, "notes_on_the_results": {"notes": ["The plasma frequency is 7.40 eV in the ab plane and 7.55 along c, with a root mean square of 7.45. On their own k-mesh, these sums have 0.33 states per eV and atom at the Fermi level.", "The resistivity times λ is 9.39 × 10⁻¹⁶ Ω m² in the ab plane and 9.52 along c, with a harmonic mean of 9.44.", "The remaining notes are on the crystal's structure and ground state.", "Learned potentials relaxed some other structures of this formula and put them higher, and DFT didn't calculate them, so one may still be lower."]}, "run_times": {"this_property": ["r²SCAN single point with band energies, 3 runs (6 atoms, 525 k-points): from 17 s (bands at 102 k-points) to 26 s (bands at 320 k-points) on 4 vCPUs (AMD EPYC), summing to 61 s.", "BoltzTraP2, band interpolation and Boltzmann transport, 2 runs (6 atoms, 4 bands): 16 s (102 irreducible k-points) and 16 s (231 irreducible k-points) on 4 vCPUs (AMD EPYC).", "Together these used 6.2 vCPU-minutes."]}}